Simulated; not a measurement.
{"material": "Fm-3m NdSe(100) on P-6m2 InSe(0001)", "family": "metals on semiconductors and insulators", "design": {"substrate": "InSe P-6m2", "film": "NdSe", "fit": 1}, "method": "One abrupt interface between two stoichiometric slabs in vacuum, at 0 K, with the film strained to the substrate. Indices are on the axes of each space group's standard setting. Each crystal was relaxed beforehand in r²SCAN+rVV10 in VASP. The learned potential PET-MAD ranked its faces and endings, and with D3 chose the arrangement, and but for magnetic metals and some other magnets set the film's thinning and inner displacements and each slab's far face, which DFT holds as they are. r²SCAN+rVV10 in our DFT code (PAW, 480 eV, dipole correction) relaxed up to 6 Å on each side of the interface, and the same atoms of each slab alone, for up to three pairs of endings. The values are those of the pair with the highest work of separation less the cost of its two cuts, which is the potential's less what the bare slabs gain in DFT. Band edges are those of the unstrained bulk crystals in HSE06, plus any spin–orbit shift from r²SCAN in VASP, lined up by the atoms' potentials in each slab's middle, and followed to the interface along any field there.", "check_against_measurements": {"summary": "The barriers were compared with published measurements on 249 pairs, whatever face was measured and with a pair's two barriers related by its measured gap, and were 0.45 eV off for electrons and 0.53 for holes (root mean square), with the largest misses on wide gaps. Their differences between two substrates under one metal beat predicting none, though for electrons only narrowly without the gaps of over 5 eV, but those between two metals on one substrate didn't: they were 0.44 eV off against 0.38, though 70% of those measured at 0.2 eV or more had the right sign. The works were compared with those of 62 pairs, mostly from liquid drops on ceramics or glass and then raised by 28% (the median by which the solid metals' calculated surface energies exceed their liquids' measured surface tensions), and were 0.76 J/m² too high on average, most of all on nitrides, SiC and diamond, and their differences were worse than predicting none (1.04 against 0.54 J/m²). The dipole is unchecked. Where two metals' barriers were calculated to differ by 0.65 eV or more, the measured difference was typically a third of that, so a ranking of metals is the calculation's, and may not hold in real contacts. The 25 electron barriers that were calculated at 0.6 eV or less, with 1.5 eV or more for holes, were 0.5 eV too low on average. About a fifth of the library was added after this comparison: most of its magnets, ordered alloys and semimetals, every crystal of over 24 atoms, and those with Pr, Nd or a noble gas. Eleven electron barriers with those metals, seven of them Cr's, were then 0.77 eV off, or 0.43 without Cr on BN, which was 2.2 eV too low. Three more were stopped unfinished.", "properties": {"electron barrier": {"bar": "missed, with an error in a change of substrate of 0.63 eV, against a bar of 0.40 and 1.31 for predicting no change", "least_change_taken_as_resolved": "0.65 eV"}, "hole barrier": {"bar": "missed, with an error in a change of substrate of 0.80 eV, against a bar of 0.40 and 1.71 for predicting no change", "least_change_taken_as_resolved": "0.8 eV"}}, "failed": {"a barrier's change between two metals on one substrate": "an error of 0.44 eV, against a bar of 0.40 and 0.38 for predicting no change", "work of separation": "an error in a change of 1.04 J/m², against a bar of 0.45 and 0.54 for predicting no change"}}, "warnings": ["The 4f electrons of Nd are held in the core, as for a trivalent atom, by pslibrary's PAW files with an added f projector that was set by agreement with VASP.", "Nothing tests how far the two crystals would react in time, or whether this interface could be grown. Other faces, endings or oxygen contents can give very different values."], "caution": "Some of these results are doubtful; see the notes after them.", "substrate": {"formula": "InSe", "space_group": "P-6m2", "lattice_lengths_A": [4.026, 4.026, 16.891], "face": "(0001)", "cells_in_the_ending": 1, "outer_planes_before_relaxing": "Se, In at 1.3 Å", "on_the_relaxed_bare_face": "each element's outermost atom lies at a depth of 0.0 Å for Se and 1.3 Å for In", "hse06_gap_eV": 1.1, "r2scan_rvv10_gap_without_spin_orbit_coupling_eV": 0.79, "spin_orbit_coupling_included": true, "bare_ionisation_energy_eV": 5.66, "bare_electron_affinity_eV": 4.56}, "film": {"formula": "NdSe", "space_group": "Fm-3m", "lattice_lengths_A": [5.956, 5.956, 5.956], "face": "(100)", "cells_in_the_ending": 1, "outer_planes_before_relaxing": "NdSe, NdSe at 3.0 Å", "on_the_relaxed_bare_face": "each element's outermost atom lies at a depth of 0.0 Å for Se and 0.5 Å for Nd", "note": "The lattice lengths are the unstrained crystal's, and the bare levels the strained film's.", "bare_work_function_eV": 2.77}, "fit": "5 cells of NdSe(100) on 6 of InSe(0001), with [011] along [11-20], in 84.2 Å² and 136 atoms; the film is strained by −0.7% and −4.4% in the plane and +0.7% along its normal", "values": {"electron_barrier_eV": 0.36, "hole_barrier_eV": 0.74, "work_of_separation_J_per_m2": 0.91, "shortest_distance_across_A": 2.87, "interface_dipole_eV": -2.15}, "standard_errors": {}, "definitions": {"electron_barrier_eV": "The substrate's conduction edge less the Fermi level.", "hole_barrier_eV": "The Fermi level less the substrate's valence edge.", "work_of_separation_J_per_m2": "The energy to part the interface into two relaxed slabs, with the film still strained.", "shortest_distance_across_A": "The shortest distance between an atom of the substrate and one of the film.", "interface_dipole_eV": "How far joining raises the film's levels against the substrate's, from where a common vacuum level puts them."}, "search": ["the learned potential PET-MAD, with D3's dispersion, relaxed 32 placings, and has a work of separation of 0.85 J/m² for this one", "InSe ends, before relaxing and in one cell of its face, in Se, In at 1.3 Å", "NdSe ends, before relaxing and in one cell of its face, in NdSe, NdSe at 3.0 Å", "the potential has no spin, and was given La in place of Nd"], "other_endings": [], "bonding": "shortest distance across 2.87 Å (Nd–Se, the film's atom first); contacts within 1.17 times their covalent radii and 0.7 Å of both atoms' shortest: Nd–Se 13.1 per nm² at 2.87–3.51 Å", "structure": {"cell_A": [[4.026, 0.0, 0.0], [0.0, 20.92, 0.0], [0.0, 0.0, 57.6]], "symbols": "Se In In Se Se In In Se Se In In Se Se In In Se Se In In Se Se In In Se Se In In Se Se In In Se Se In In Se Se In In Se Se In In Se Se In In Se Se In In Se Se In In Se Se In In Se Se In In Se Se In In Se Se In In Se Se In In Se Se In In Se Se In In Se Se In In Se Se In In Se Se In In Se Nd Se Nd Se Nd Se Nd Se Nd Se Nd Se Nd Se Nd Se Nd Se Nd Se Nd Se Nd Se Nd Se Nd Se Nd Se Nd Se Nd Se Nd Se Nd Se Nd Se", "substrate_atoms": 96, "positions_from_the_learned_potential_A": [[0.0, 0.01, 7.1], [0.0, 2.33, 8.37], [0.0, 2.32, 11.16], [0.0, 0.0, 12.43], [2.01, 1.16, 15.55], [0.0, 0.0, 16.82], [0.0, 0.0, 19.6], [2.01, 1.16, 20.87], [0.0, 0.0, 23.99], [0.0, 2.32, 25.26], [0.0, 2.32, 28.05], [0.0, 0.0, 29.32], [2.01, 1.16, 32.44], [4.02, 0.03, 33.76], [0.6, 20.3, 36.57], [2.6, 0.56, 38.04], [2.02, 3.49, 7.1], [2.02, 5.82, 8.37], [2.01, 5.81, 11.16], [2.01, 3.49, 12.43], [0.0, 4.65, 15.55], [2.01, 3.49, 16.82], [2.01, 3.49, 19.6], [0.0, 4.65, 20.87], [2.01, 3.49, 23.99], [2.01, 5.81, 25.26], [2.01, 5.81, 28.05], [2.01, 3.49, 29.32], [0.0, 4.65, 32.44], [2.01, 3.48, 33.7], [2.63, 2.81, 36.46], [0.57, 4.19, 37.93], [0.0, 6.98, 7.1], [0.0, 9.3, 8.37], [0.0, 9.3, 11.16], [0.0, 6.97, 12.43], [2.01, 8.14, 15.55], [0.0, 6.97, 16.82], [0.0, 6.97, 19.6], [2.01, 8.14, 20.87], [0.0, 6.97, 23.99], [0.0, 9.3, 25.26], [0.0, 9.3, 28.05], [0.0, 6.97, 29.32], [2.01, 8.14, 32.44], [4.02, 6.98, 33.71], [0.52, 6.59, 36.56], [2.53, 7.75, 38.02], [2.02, 10.47, 7.1], [2.02, 12.79, 8.37], [2.01, 12.78, 11.16], [2.01, 10.46, 12.43], [0.0, 11.62, 15.55], [2.01, 10.46, 16.82], [2.01, 10.46, 19.6], [0.0, 11.62, 20.87], [2.01, 10.46, 23.99], [2.01, 12.78, 25.26], [2.01, 12.78, 28.05], [2.01, 10.46, 29.32], [0.0, 11.62, 32.44], [2.0, 10.47, 33.71], [2.57, 10.05, 36.54], [0.54, 11.42, 37.95], [0.0, 13.95, 7.1], [0.0, 16.28, 8.37], [0.0, 16.27, 11.16], [0.0, 13.95, 12.43], [2.01, 15.11, 15.55], [0.0, 13.95, 16.82], [0.0, 13.95, 19.6], [2.01, 15.11, 20.87], [0.0, 13.95, 23.99], [0.0, 16.27, 25.26], [0.0, 16.27, 28.05], [0.0, 13.95, 29.32], [2.01, 15.11, 32.44], [4.01, 13.96, 33.66], [0.56, 13.61, 36.41], [2.57, 14.63, 37.92], [2.02, 17.44, 7.1], [2.02, 19.76, 8.37], [2.01, 19.76, 11.16], [2.01, 17.43, 12.43], [0.0, 18.6, 15.55], [2.01, 17.43, 16.82], [2.01, 17.43, 19.6], [0.0, 18.6, 20.87], [2.01, 17.43, 23.99], [2.01, 19.76, 25.26], [2.01, 19.76, 28.05], [2.01, 17.43, 29.32], [0.0, 18.6, 32.44], [2.0, 17.45, 33.66], [2.59, 16.93, 36.38], [0.55, 17.86, 38.0], [0.56, 10.42, 50.14], [2.57, 12.51, 50.5], [2.57, 12.51, 47.25], [0.56, 10.42, 47.21], [0.56, 10.43, 44.23], [2.57, 12.52, 44.03], [2.57, 12.5, 40.26], [0.56, 10.47, 41.21], [0.56, 6.24, 50.14], [2.57, 8.33, 50.5], [2.57, 8.32, 47.25], [0.56, 6.23, 47.21], [0.55, 6.22, 44.23], [2.57, 8.33, 44.12], [2.57, 8.32, 41.07], [0.55, 6.16, 41.17], [0.56, 2.05, 50.14], [2.57, 4.15, 50.5], [2.57, 4.14, 47.25], [0.56, 2.05, 47.21], [0.55, 2.07, 44.23], [2.57, 4.14, 44.04], [2.57, 4.14, 40.31], [0.55, 2.13, 41.17], [0.56, 18.79, 50.14], [2.57, 20.88, 50.5], [2.57, 20.88, 47.25], [0.56, 18.78, 47.21], [0.55, 18.77, 44.25], [2.57, 20.88, 44.12], [2.56, 20.88, 41.06], [0.55, 18.73, 41.24], [0.56, 14.61, 50.14], [2.57, 16.7, 50.5], [2.57, 16.69, 47.25], [0.56, 14.6, 47.21], [0.55, 14.6, 44.17], [2.57, 16.68, 44.03], [2.56, 16.7, 40.28], [0.55, 14.59, 41.1]], "relaxed_positions_A": [[0.0, 0.01, 7.1], [0.0, 2.33, 8.37], [0.0, 2.32, 11.16], [0.0, 0.0, 12.43], [2.01, 1.16, 15.55], [0.0, 0.0, 16.82], [0.0, 0.0, 19.6], [2.01, 1.16, 20.87], [0.0, 0.0, 23.99], [0.0, 2.32, 25.26], [0.0, 2.32, 28.05], [0.0, 0.0, 29.32], [2.01, 1.16, 32.44], [4.02, 0.11, 33.82], [1.96, 20.29, 35.98], [2.22, 1.25, 37.9], [2.02, 3.49, 7.1], [2.02, 5.82, 8.37], [2.01, 5.81, 11.16], [2.01, 3.49, 12.43], [0.0, 4.65, 15.55], [2.01, 3.49, 16.82], [2.01, 3.49, 19.6], [0.0, 4.65, 20.87], [2.01, 3.49, 23.99], [2.01, 5.81, 25.26], [2.01, 5.81, 28.05], [2.01, 3.49, 29.32], [0.0, 4.65, 32.44], [2.03, 3.47, 33.86], [4.07, 2.51, 36.02], [0.35, 4.45, 37.93], [0.0, 6.98, 7.1], [0.0, 9.3, 8.37], [0.0, 9.3, 11.16], [0.0, 6.97, 12.43], [2.01, 8.14, 15.55], [0.0, 6.97, 16.82], [0.0, 6.97, 19.6], [2.01, 8.14, 20.87], [0.0, 6.97, 23.99], [0.0, 9.3, 25.26], [0.0, 9.3, 28.05], [0.0, 6.97, 29.32], [2.01, 8.14, 32.44], [4.04, 6.94, 33.65], [0.24, 6.65, 36.49], [2.26, 7.98, 37.79], [2.02, 10.47, 7.1], [2.02, 12.79, 8.37], [2.01, 12.78, 11.16], [2.01, 10.46, 12.43], [0.0, 11.62, 15.55], [2.01, 10.46, 16.82], [2.01, 10.46, 19.6], [0.0, 11.62, 20.87], [2.01, 10.46, 23.99], [2.01, 12.78, 25.26], [2.01, 12.78, 28.05], [2.01, 10.46, 29.32], [0.0, 11.62, 32.44], [1.99, 10.47, 33.82], [3.91, 9.82, 35.99], [0.29, 11.66, 37.97], [0.0, 13.95, 7.1], [0.0, 16.28, 8.37], [0.0, 16.27, 11.16], [0.0, 13.95, 12.43], [2.01, 15.11, 15.55], [0.0, 13.95, 16.82], [0.0, 13.95, 19.6], [2.01, 15.11, 20.87], [0.0, 13.95, 23.99], [0.0, 16.27, 25.26], [0.0, 16.27, 28.05], [0.0, 13.95, 29.32], [2.01, 15.11, 32.44], [4.03, 13.91, 33.62], [0.19, 13.74, 36.4], [2.21, 14.84, 37.78], [2.02, 17.44, 7.1], [2.02, 19.76, 8.37], [2.01, 19.76, 11.16], [2.01, 17.43, 12.43], [0.0, 18.6, 15.55], [2.01, 17.43, 16.82], [2.01, 17.43, 19.6], [0.0, 18.6, 20.87], [2.01, 17.43, 23.99], [2.01, 19.76, 25.26], [2.01, 19.76, 28.05], [2.01, 17.43, 29.32], [0.0, 18.6, 32.44], [2.02, 17.44, 33.59], [2.16, 17.26, 36.36], [0.11, 18.04, 37.97], [0.41, 10.38, 49.8], [2.43, 12.47, 50.16], [2.43, 12.46, 46.91], [0.41, 10.37, 46.87], [0.41, 10.39, 43.99], [2.42, 12.47, 43.77], [2.35, 12.48, 40.07], [0.37, 10.4, 41.03], [0.41, 6.19, 49.8], [2.43, 8.29, 50.16], [2.43, 8.28, 46.91], [0.41, 6.19, 46.87], [0.41, 6.17, 43.98], [2.42, 8.28, 43.8], [2.39, 8.23, 40.69], [0.38, 6.1, 41.02], [0.41, 2.01, 49.8], [2.43, 4.1, 50.16], [2.43, 4.1, 46.91], [0.41, 2.01, 46.87], [0.41, 2.01, 43.99], [2.43, 4.09, 43.82], [2.39, 4.04, 40.03], [0.39, 2.05, 41.04], [0.41, 18.75, 49.8], [2.43, 20.84, 50.16], [2.43, 20.83, 46.91], [0.41, 18.74, 46.87], [0.42, 18.73, 44.01], [2.43, 20.83, 43.77], [2.44, 20.88, 40.46], [0.42, 18.77, 41.1], [0.41, 14.56, 49.8], [2.43, 16.65, 50.16], [2.43, 16.65, 46.91], [0.41, 14.56, 46.87], [0.41, 14.56, 43.94], [2.43, 16.65, 43.76], [2.39, 16.7, 40.18], [0.35, 14.58, 40.93]], "largest_force_eV_per_A": 0.045}, "notes_on_the_results": {"known_limit": "Against measurements of liquid metals on crystals with a gap, this method's works of separation did worse than predicting no change. They are those of ideal, clean faces, and can be many times the measured ones, above all on diamond, SiC and nitrides. ", "warnings": ["The joined cell has rearranged, moving an atom of In in InSe by 2.3 Å, and another search could end elsewhere."]}, "run_times": ["structure search with the learned potential PET-MAD and D3 (136 atoms): 126 s on 16 vCPUs (Intel Xeon).", "r²SCAN+rVV10 potentials and edges of a bulk crystal in our DFT code (8 atoms): 7 s on 16 vCPUs (AMD EPYC).", "HSE06 band edges of a bulk crystal in our DFT code (8 atoms): 10 s on 16 vCPUs (AMD EPYC).", "r²SCAN+rVV10 relaxation of a slab in our DFT code, 3 runs (40 to 136 atoms): 137 to 3,255 s each on 16 vCPUs (AMD EPYC, Intel Xeon).", "r²SCAN+rVV10 single point of a slab in our DFT code (136 atoms): 525 s on 60 vCPUs (AMD EPYC).", "r²SCAN+rVV10 single point of a slab in our DFT code, 2 runs (40 to 96 atoms): 96 to 169 s each on 16 vCPUs (AMD EPYC, Intel Xeon)."]}